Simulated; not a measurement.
{"series": "Thermal ALD on C54-TiSi₂(111) from TiCpCl3", "what_changes": "the co-reactant", "about": "These values are gathered from the members' own records, and the series may have further members that aren't given here. A pair of members is compared in the methods that have both. The methods disagree on it if two put it in opposite orders, each by more than any stated margin, and it's otherwise too close to tell if one is within that margin. Signs are counted likewise. A percentage is null where the mean size is within the margin. Agreement between methods doesn't show that they're right.", "quantities": [{"quantity": "the width of the film's window of self-limited growth up to 400 °C, in K (25 for each temperature in it)", "methods_and_checks": ["Our own mean-field simulations of thermal ALD on one face of the film, every 25 °C from 50 to 650 °C, with rate constants from plane-wave DFT: rev-vdW-DF2's structures and vibrations, and each functional's single points. Doses are 10 Pa of the precursor for 2 s and 100 Pa of each co-reactant for 10 s. optB88-vdW is close kin to rev-vdW-DF2, and RPBE has no dispersion, which can give a molecule a false barrier to landing. The model has only the film's own surface and buries free carbon only where a quantity says so, so it can miss the decomposition that ends a real window. It assumes that by-products never return, so that an uphill cycle can run, that a dose of Si or B limits itself, and that just one layer of a compound film can react in a cycle, and mixes freely. It also assumes that H and a co-reactant's own species don't crowd the precursor's, though in DFT's layers they do. Many windows rest on that, so a note gives rev-vdW-DF2's value with shared crowding where it differs. Each cycle has its own list of steps, whose choice can change a carbon-bearing precursor's growth hundreds of times, and decide whether there is any. A full layer can jam, since a step's products need their whole size in it, which can give a false lack of growth. Growth can be very sensitive to those sizes: making one residue 7% smaller cut one cycle's a hundredfold, and giving fragments that differ only in H their own sizes, in place of one, moved some onsets by over 200 K, in several functionals alike. Growth counts as the film's where it's near its composition, the precursor doesn't go on depositing with its residues, and no one foreign solid stays favoured, with over one atom a nm² of its foreign elements on the face, through all the doses (in unlimited growth, the precursor's) of the last cycle, or of most of the last ones where they swing. One usually is after some dose, so a real film may be impure. Growth doesn't count as self-limited where a longer dose of the precursor, or of a co-reactant with Al or Zn, was found to raise the deposit steeply, to several layers. All four functionals put every checked deposition from a halide, a carbonyl or RuO4 too far uphill, by about half of its enthalpy's mean size, so a lack of growth, or etching, may be false even where they agree. This model missed our pass mark against published processes (70% of each outcome right, and temperatures within 50 K, better than guessing their median and 75% in order). So did an earlier version, whose cases guided its changes. It ran at its own doses, on flat faces, and is fitted to no case, but wasn't built blind to any. Growth counted, self-limited or not, at any temperature that the paper tried, unless one foreign solid stayed favoured. The figures are rev-vdW-DF2's. Its new cases are too few for a pass. Of 6 processes that grew the metal, it grew it in 3, but all of those are just old cases with one more dose. In 6 that grew an oxide or a nitride, it grew no metal, but nothing else either. For 7 precursors, its temperatures of decomposition were a mean 219 K from the published ones (42% of the absolute temperature; +162 K with its sign), or 120 K (23%; +40 K) if their carbon can become graphite, against 85 K for guessing their median. Many of the published ones are only upper bounds, and one is disputed. On the old cases, which are no test of the changes, it grew the metal in 19 of the 24 that did (RPBE in 4, and rev-vdW-DF2 in 2 if every adsorbate crowds every other), and wrongly in 3 of the 11 that didn't. It was off by 78 K (16%; +58 K) in 18 lowest reported temperatures of growth, against 47 K for guessing, and by 267 K (50%; +255 K) in 8 of decomposition, or 126 K (24%; +37 K) with graphite, against 86 K. Temperatures outside 50 to 650 °C count as those ends, and without graphite 9 of the 15 precursors didn't decompose below 650 °C. Most of the processes that grew the metal burn the ligands of Ru, Rh or Ir, and none confirms the model's growth from a chloride, or of a silicide or an aluminide. The model also missed our pass mark on published processes for Co, Cu, Ni, Pt, W and four nitrides, with no silicide or aluminide among them. They were listed beforehand, but the model was then changed after runs on closely related cycles, and a few weren't calculated. In rev-vdW-DF2 it grew the metal in 13 of 15 that did (7 if every adsorbate crowds every other, and 4 in RPBE), though two of those were only a Cu precursor's own decomposition. The count stayed at 13 until more of nitrogen's steps were added, which made it 14, but that came after these results had been seen, so the gain is no test. It grew the metal in just 2 of 12 more that had been set aside as poorer tests. It grew a conducting nitride in 2 of 10 that did, and only from 450 °C. Of 28 that gave an oxide, another nitride or nothing, it wrongly grew the conductor in 11 (4 with that crowding), and nothing in 14. With O₂ or O₃ as the only co-reactant, all 12 processes of Co, Cu, Ni and W really gave oxides, but it gave the metal in 7. It was off by a mean 122 K (23% of the absolute temperature; +89 K with its sign) in 11 lowest reported temperatures of growth, most of all on the nitrides, against 79 K for guessing their median. In 11 temperatures of decomposition, many only bounds and none on Cu or Ni, it was off by 264 K (51%; +264 K), or 135 K (26%; +84 K) with graphite, against 66 K. Those figures count as 650 °C the 2 that didn't grow below that, and the 7 that didn't decompose (1 with graphite)."], "members": [{"member": "Si2Cl6 and then H2", "note": "The precursor's carbon has no sink in the model's main runs, so any that stays shuts the face, and limits the growth by assumption. A lack of deposition by the precursor alone, or a window's upper end, is therefore no sign that it's stable. In the other limit, if its carbon can also become graphite with no barrier, which may be too easy, the precursor alone first goes on depositing at 475 °C in rev-vdW-DF2. Only bare C atoms and chains become graphite, so any other fragments can jam the face, and delay that by over 100 K. Near or below the simulated amounts of C* and Si*, DFT's layers rebuild the face or react, so their saturation is unsure, and a real face may go on reacting.", "rev-vdW-DF2": 0.0, "r²SCAN+rVV10": 0.0, "optB88-vdW": 0.0, "RPBE": 0.0}, {"member": "Si2H6", "note": "The precursor's carbon has no sink in the model's main runs, so any that stays shuts the face, and limits the growth by assumption. A lack of deposition by the precursor alone, or a window's upper end, is therefore no sign that it's stable. In the other limit, if its carbon can also become graphite with no barrier, which may be too easy, the precursor alone first goes on depositing at 475 °C in rev-vdW-DF2. Only bare C atoms and chains become graphite, so any other fragments can jam the face, and delay that by over 100 K. Near or below the simulated amounts of Si*, DFT's layers rebuild the face or react, so their saturation is unsure, and a real face may go on reacting.", "rev-vdW-DF2": 0.0, "r²SCAN+rVV10": 0.0, "optB88-vdW": 0.0, "RPBE": 0.0}, {"member": "Si3H8", "note": "The precursor's carbon has no sink in the model's main runs, so any that stays shuts the face, and limits the growth by assumption. A lack of deposition by the precursor alone, or a window's upper end, is therefore no sign that it's stable. In the other limit, if its carbon can also become graphite with no barrier, which may be too easy, the precursor alone first goes on depositing at 475 °C in rev-vdW-DF2. Only bare C atoms and chains become graphite, so any other fragments can jam the face, and delay that by over 100 K. Near or below the simulated amounts of Si*, DFT's layers rebuild the face or react, so their saturation is unsure, and a real face may go on reacting.", "rev-vdW-DF2": 0.0, "r²SCAN+rVV10": 0.0, "optB88-vdW": 0.0, "RPBE": 0.0}, {"member": "SiCl4 and then H2", "note": "The precursor's carbon has no sink in the model's main runs, so any that stays shuts the face, and limits the growth by assumption. A lack of deposition by the precursor alone, or a window's upper end, is therefore no sign that it's stable. In the other limit, if its carbon can also become graphite with no barrier, which may be too easy, the precursor alone first goes on depositing at 475 °C in rev-vdW-DF2. Only bare C atoms and chains become graphite, so any other fragments can jam the face, and delay that by over 100 K. Near or below the simulated amounts of C*, Cl* and Si*, DFT's layers rebuild the face or react, so their saturation is unsure, and a real face may go on reacting.", "rev-vdW-DF2": 0.0, "r²SCAN+rVV10": 0.0, "optB88-vdW": 0.0, "RPBE": 0.0}, {"member": "SiH2Cl2", "note": "The precursor's carbon has no sink in the model's main runs, so any that stays shuts the face, and limits the growth by assumption. A lack of deposition by the precursor alone, or a window's upper end, is therefore no sign that it's stable. In the other limit, if its carbon can also become graphite with no barrier, which may be too easy, the precursor alone first goes on depositing at 475 °C in rev-vdW-DF2. Only bare C atoms and chains become graphite, so any other fragments can jam the face, and delay that by over 100 K. Near or below the simulated amounts of C*, Cl* and Si*, DFT's layers rebuild the face or react, so their saturation is unsure, and a real face may go on reacting.", "rev-vdW-DF2": 0.0, "r²SCAN+rVV10": 0.0, "optB88-vdW": 0.0, "RPBE": 0.0}, {"member": "SiH2I2", "note": "The precursor's carbon has no sink in the model's main runs, so any that stays shuts the face, and limits the growth by assumption. A lack of deposition by the precursor alone, or a window's upper end, is therefore no sign that it's stable. In the other limit, if its carbon can also become graphite with no barrier, which may be too easy, the precursor alone first goes on depositing at 475 °C in rev-vdW-DF2. Only bare C atoms and chains become graphite, so any other fragments can jam the face, and delay that by over 100 K. Near or below the simulated amounts of Si*, DFT's layers rebuild the face or react, so their saturation is unsure, and a real face may go on reacting.", "rev-vdW-DF2": 0.0, "r²SCAN+rVV10": 0.0, "optB88-vdW": 0.0, "RPBE": 0.0}, {"member": "SiH3CH3", "note": "The precursor's carbon has no sink in the model's main runs, so any that stays shuts the face, and limits the growth by assumption. A lack of deposition by the precursor alone, or a window's upper end, is therefore no sign that it's stable. In the other limit, if its carbon can also become graphite with no barrier, which may be too easy, the precursor alone first goes on depositing at 475 °C in rev-vdW-DF2. Only bare C atoms and chains become graphite, so any other fragments can jam the face, and delay that by over 100 K. Near or below the simulated amounts of Si*, DFT's layers rebuild the face or react, so their saturation is unsure, and a real face may go on reacting.", "rev-vdW-DF2": 0.0, "r²SCAN+rVV10": 0.0, "optB88-vdW": 0.0, "RPBE": 0.0}, {"member": "SiH3Cl", "note": "The precursor's carbon has no sink in the model's main runs, so any that stays shuts the face, and limits the growth by assumption. A lack of deposition by the precursor alone, or a window's upper end, is therefore no sign that it's stable. In the other limit, if its carbon can also become graphite with no barrier, which may be too easy, the precursor alone first goes on depositing at 475 °C in rev-vdW-DF2. Only bare C atoms and chains become graphite, so any other fragments can jam the face, and delay that by over 100 K. Near or below the simulated amounts of Si*, DFT's layers rebuild the face or react, so their saturation is unsure, and a real face may go on reacting.", "rev-vdW-DF2": 0.0, "r²SCAN+rVV10": 0.0, "optB88-vdW": 0.0, "RPBE": 0.0}, {"member": "SiH3N(CH3)2", "note": "The precursor's carbon has no sink in the model's main runs, so any that stays shuts the face, and limits the growth by assumption. A lack of deposition by the precursor alone, or a window's upper end, is therefore no sign that it's stable. In the other limit, if its carbon can also become graphite with no barrier, which may be too easy, the precursor alone first goes on depositing at 475 °C in rev-vdW-DF2. Only bare C atoms and chains become graphite, so any other fragments can jam the face, and delay that by over 100 K. Near or below the simulated amounts of Si*, DFT's layers rebuild the face or react, so their saturation is unsure, and a real face may go on reacting.", "rev-vdW-DF2": 0.0, "r²SCAN+rVV10": 0.0, "optB88-vdW": 0.0, "RPBE": 0.0}, {"member": "SiH4", "note": "The precursor's carbon has no sink in the model's main runs, so any that stays shuts the face, and limits the growth by assumption. A lack of deposition by the precursor alone, or a window's upper end, is therefore no sign that it's stable. In the other limit, if its carbon can also become graphite with no barrier, which may be too easy, the precursor alone first goes on depositing at 475 °C in rev-vdW-DF2. Only bare C atoms and chains become graphite, so any other fragments can jam the face, and delay that by over 100 K. Near or below the simulated amounts of Si*, DFT's layers rebuild the face or react, so their saturation is unsure, and a real face may go on reacting.", "rev-vdW-DF2": 0.0, "r²SCAN+rVV10": 0.0, "optB88-vdW": 0.0, "RPBE": 0.0}, {"member": "SiH4 and then H2", "note": "The precursor's carbon has no sink in the model's main runs, so any that stays shuts the face, and limits the growth by assumption. A lack of deposition by the precursor alone, or a window's upper end, is therefore no sign that it's stable. In the other limit, if its carbon can also become graphite with no barrier, which may be too easy, the precursor alone first goes on depositing at 475 °C in rev-vdW-DF2. Only bare C atoms and chains become graphite, so any other fragments can jam the face, and delay that by over 100 K. Near or below the simulated amounts of C* and Si*, DFT's layers rebuild the face or react, so their saturation is unsure, and a real face may go on reacting.", "rev-vdW-DF2": 0.0, "r²SCAN+rVV10": 0.0, "optB88-vdW": 0.0, "RPBE": 0.0}, {"member": "SiHCl3 and then H2", "note": "The precursor's carbon has no sink in the model's main runs, so any that stays shuts the face, and limits the growth by assumption. A lack of deposition by the precursor alone, or a window's upper end, is therefore no sign that it's stable. In the other limit, if its carbon can also become graphite with no barrier, which may be too easy, the precursor alone first goes on depositing at 475 °C in rev-vdW-DF2. Only bare C atoms and chains become graphite, so any other fragments can jam the face, and delay that by over 100 K. At 325 °C in r²SCAN+rVV10 the cycles don't settle, but swing, and their mean is given. Such swings need the model's uniform layer, and may not be real. In rev-vdW-DF2 at 50 to 125 and 250 to 400 °C a dose converts or removes nearly all of the main solid in the one layer within reach, so with a deeper reach it might go on. Near or below the simulated amounts of Si*, DFT's layers rebuild the face or react, so their saturation is unsure, and a real face may go on reacting.", "rev-vdW-DF2": 0.0, "r²SCAN+rVV10": 0.0, "optB88-vdW": 0.0, "RPBE": 0.0}], "agreement": {"margin": 25.0, "all methods but RPBE": {"on_each_member's_sign": {"agree": 0, "disagree": 0, "too_close_to_tell": 12}, "on_each_pair's_order": {"agree": 0, "disagree": 0, "too_close_to_tell": 66}}, "all methods": {"on_each_member's_sign": {"agree": 0, "disagree": 0, "too_close_to_tell": 12}, "on_each_pair's_order": {"agree": 0, "disagree": 0, "too_close_to_tell": 66}}, "r²SCAN+rVV10 against rev-vdW-DF2": {"on_each_member's_sign": {"agree": 0, "disagree": 0, "too_close_to_tell": 12}, "on_each_pair's_order": {"agree": 0, "disagree": 0, "too_close_to_tell": 66}, "mean_difference": 0.0, "mean_absolute_difference_as_percent_of_the_mean_size": null, "mean_absolute_difference_in_changes_between_members_as_percent_of_their_mean_size": null}, "optB88-vdW against rev-vdW-DF2": {"on_each_member's_sign": {"agree": 0, "disagree": 0, "too_close_to_tell": 12}, "on_each_pair's_order": {"agree": 0, "disagree": 0, "too_close_to_tell": 66}, "mean_difference": 0.0, "mean_absolute_difference_as_percent_of_the_mean_size": null, "mean_absolute_difference_in_changes_between_members_as_percent_of_their_mean_size": null}, "RPBE against rev-vdW-DF2": {"on_each_member's_sign": {"agree": 0, "disagree": 0, "too_close_to_tell": 12}, "on_each_pair's_order": {"agree": 0, "disagree": 0, "too_close_to_tell": 66}, "mean_difference": 0.0, "mean_absolute_difference_as_percent_of_the_mean_size": null, "mean_absolute_difference_in_changes_between_members_as_percent_of_their_mean_size": null}}}]}